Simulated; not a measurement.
{"series": "Diffusion of H along the Σ5 (310)[001] symmetric tilt boundary of metals", "what_changes": "the host", "about": "These values are gathered from the members' own records, and the series may have further members that aren't given here. A pair of members is compared in the methods that have both. The methods disagree on it if two put it in opposite orders, each by more than any stated margin, and it's otherwise too close to tell if one is within that margin. Signs are counted likewise. A percentage is null where the mean size is within the margin. Agreement between methods doesn't show that they're right.", "quantities": [{"quantity": "activation energy in the easiest direction, in eV", "methods_and_checks": [{"for": ["Al (fcc)", "Cu (fcc)", "Nb (bcc)", "Mo (bcc)", "Rh (fcc)", "Ag (fcc)", "Ta (bcc)", "W (bcc)", "Ir (fcc)", "Au (fcc)"], "about": "r²SCAN forms and saddles in the DFT code, from a learned potential's search, with the other methods as single points on those structures, scaled to their own lattices. They're at 0 K, with one defect in a small periodic cell. Each activation energy counts from the lowest state in its own cell, so a boundary that binds the mover can have a higher one than the crystal and still carry more. H, B, C, N and O were made to travel only as interstitials. This sort missed its lab check, of activation energies in metals. Differences between guests in one metal were off by 0.41 eV, or 148% of their measured size. Differences between metals' self-diffusion were off by 0.50 eV, or 54% of their measured size. Most guests' measurements are of the triple product, which includes segregation, and were compared with the route's top over the guest in the perfect crystal. The median of three of our higher-energy boundaries stood for a polycrystal. Each was taken in its easiest direction, though a real polycrystal needs the harder ones too."}, {"for": ["Co (fcc)", "Ni (fcc)"], "about": "Each activation energy counts from the lowest state in its own cell, so a boundary that binds the mover can have a higher one than the crystal and still carry more. H, B, C, N and O were made to travel only as interstitials. This sort missed its lab check, of activation energies in metals. Differences between guests in one metal were off by 0.41 eV, or 148% of their measured size. Differences between metals' self-diffusion were off by 0.50 eV, or 54% of their measured size. Most guests' measurements are of the triple product, which includes segregation, and were compared with the route's top over the guest in the perfect crystal. The median of three of our higher-energy boundaries stood for a polycrystal. Each was taken in its easiest direction, though a real polycrystal needs the harder ones too."}], "members": [{"member": "Al (fcc)", "r²SCAN": 0.28, "PBEsol": 0.17, "RPBE": 0.22}, {"member": "Co (fcc)"}, {"member": "Ni (fcc)"}, {"member": "Cu (fcc)", "r²SCAN": 0.19, "PBEsol": 0.21, "RPBE": 0.18}, {"member": "Nb (bcc)", "note": "For H on a site, at the boundary: in its lowest form the two sides have sheared by 0.4 Å, which one defect couldn't do to a wide boundary, so its energy depends on the cell's coverage.", "r²SCAN": 0.23, "PBEsol": 0.26, "RPBE": 0.21}, {"member": "Mo (bcc)", "r²SCAN": 0.41, "PBEsol": 0.46, "RPBE": 0.39}, {"member": "Rh (fcc)", "r²SCAN": 0.1, "PBEsol": 0.11, "RPBE": 0.09}, {"member": "Ag (fcc)", "r²SCAN": 0.09, "PBEsol": 0.12, "RPBE": 0.09}, {"member": "Ta (bcc)", "r²SCAN": 0.28, "PBEsol": 0.27, "RPBE": 0.26}, {"member": "W (bcc)", "r²SCAN": 0.36, "PBEsol": 0.41, "RPBE": 0.35}, {"member": "Ir (fcc)", "r²SCAN": 0.09, "PBEsol": 0.08, "RPBE": 0.09}, {"member": "Au (fcc)", "r²SCAN": 0.13, "PBEsol": 0.11, "RPBE": 0.13}]}, {"quantity": "segregation energy of the lowest state, in eV (negative where it's bound)", "methods_and_checks": [{"for": ["Al (fcc)", "Cu (fcc)", "Nb (bcc)", "Mo (bcc)", "Rh (fcc)", "Ag (fcc)", "Ta (bcc)", "W (bcc)", "Ir (fcc)", "Au (fcc)"], "about": "r²SCAN forms and saddles in the DFT code, from a learned potential's search, with the other methods as single points on those structures, scaled to their own lattices. They're at 0 K, with one defect in a small periodic cell. Each activation energy counts from the lowest state in its own cell, so a boundary that binds the mover can have a higher one than the crystal and still carry more. H, B, C, N and O were made to travel only as interstitials. This sort missed its lab check, of activation energies in metals. Differences between guests in one metal were off by 0.41 eV, or 148% of their measured size. Differences between metals' self-diffusion were off by 0.50 eV, or 54% of their measured size. Most guests' measurements are of the triple product, which includes segregation, and were compared with the route's top over the guest in the perfect crystal. The median of three of our higher-energy boundaries stood for a polycrystal. Each was taken in its easiest direction, though a real polycrystal needs the harder ones too."}, {"for": ["Co (fcc)", "Ni (fcc)"], "about": "Each activation energy counts from the lowest state in its own cell, so a boundary that binds the mover can have a higher one than the crystal and still carry more. H, B, C, N and O were made to travel only as interstitials. This sort missed its lab check, of activation energies in metals. Differences between guests in one metal were off by 0.41 eV, or 148% of their measured size. Differences between metals' self-diffusion were off by 0.50 eV, or 54% of their measured size. Most guests' measurements are of the triple product, which includes segregation, and were compared with the route's top over the guest in the perfect crystal. The median of three of our higher-energy boundaries stood for a polycrystal. Each was taken in its easiest direction, though a real polycrystal needs the harder ones too."}], "members": [{"member": "Al (fcc)", "r²SCAN": -0.36, "PBEsol": -0.26, "RPBE": -0.27}, {"member": "Co (fcc)"}, {"member": "Ni (fcc)"}, {"member": "Cu (fcc)", "r²SCAN": -0.23, "PBEsol": -0.22, "RPBE": -0.19}, {"member": "Nb (bcc)", "note": "For H on a site, at the boundary: in its lowest form the two sides have sheared by 0.4 Å, which one defect couldn't do to a wide boundary, so its energy depends on the cell's coverage.", "r²SCAN": -0.04, "PBEsol": -0.1, "RPBE": -0.05}, {"member": "Mo (bcc)", "r²SCAN": -0.77, "PBEsol": -0.85, "RPBE": -0.74}, {"member": "Rh (fcc)", "r²SCAN": -0.36, "PBEsol": -0.34, "RPBE": -0.29}, {"member": "Ag (fcc)", "r²SCAN": -0.21, "PBEsol": -0.2, "RPBE": -0.19}, {"member": "Ta (bcc)", "r²SCAN": -0.15, "PBEsol": -0.19, "RPBE": -0.16}, {"member": "W (bcc)", "r²SCAN": -1.03, "PBEsol": -1.08, "RPBE": -1.0}, {"member": "Ir (fcc)", "r²SCAN": -0.82, "PBEsol": -0.76, "RPBE": -0.73}, {"member": "Au (fcc)", "r²SCAN": -0.38, "PBEsol": -0.38, "RPBE": -0.34}]}, {"quantity": "activation energy in the easiest direction less the perfect crystal's, in eV", "methods_and_checks": [{"for": ["Al (fcc)", "Cu (fcc)", "Nb (bcc)", "Mo (bcc)", "Rh (fcc)", "Ag (fcc)", "Ta (bcc)", "W (bcc)", "Ir (fcc)", "Au (fcc)"], "about": "r²SCAN forms and saddles in the DFT code, from a learned potential's search, with the other methods as single points on those structures, scaled to their own lattices. They're at 0 K, with one defect in a small periodic cell. Each activation energy counts from the lowest state in its own cell, so a boundary that binds the mover can have a higher one than the crystal and still carry more. H, B, C, N and O were made to travel only as interstitials. This sort missed its lab check, of activation energies in metals. Differences between guests in one metal were off by 0.41 eV, or 148% of their measured size. Differences between metals' self-diffusion were off by 0.50 eV, or 54% of their measured size. Most guests' measurements are of the triple product, which includes segregation, and were compared with the route's top over the guest in the perfect crystal. The median of three of our higher-energy boundaries stood for a polycrystal. Each was taken in its easiest direction, though a real polycrystal needs the harder ones too."}, {"for": ["Co (fcc)", "Ni (fcc)"], "about": "Each activation energy counts from the lowest state in its own cell, so a boundary that binds the mover can have a higher one than the crystal and still carry more. H, B, C, N and O were made to travel only as interstitials. This sort missed its lab check, of activation energies in metals. Differences between guests in one metal were off by 0.41 eV, or 148% of their measured size. Differences between metals' self-diffusion were off by 0.50 eV, or 54% of their measured size. Most guests' measurements are of the triple product, which includes segregation, and were compared with the route's top over the guest in the perfect crystal. The median of three of our higher-energy boundaries stood for a polycrystal. Each was taken in its easiest direction, though a real polycrystal needs the harder ones too."}], "members": [{"member": "Al (fcc)", "r²SCAN": 0.07, "PBEsol": -0.01, "RPBE": 0.04}, {"member": "Co (fcc)"}, {"member": "Ni (fcc)"}, {"member": "Cu (fcc)", "r²SCAN": -0.17, "PBEsol": -0.2, "RPBE": -0.14}, {"member": "Nb (bcc)", "note": "For H on a site, at the boundary: in its lowest form the two sides have sheared by 0.4 Å, which one defect couldn't do to a wide boundary, so its energy depends on the cell's coverage.", "r²SCAN": 0.08, "PBEsol": 0.11, "RPBE": 0.06}, {"member": "Mo (bcc)", "r²SCAN": 0.24, "PBEsol": 0.3, "RPBE": 0.23}, {"member": "Rh (fcc)", "r²SCAN": -0.28, "PBEsol": -0.38, "RPBE": -0.28}, {"member": "Ag (fcc)", "r²SCAN": -0.09, "PBEsol": -0.13, "RPBE": -0.05}, {"member": "Ta (bcc)", "r²SCAN": 0.09, "PBEsol": 0.08, "RPBE": 0.08}, {"member": "W (bcc)", "r²SCAN": 0.15, "PBEsol": 0.21, "RPBE": 0.15}, {"member": "Ir (fcc)", "r²SCAN": -0.21, "PBEsol": -0.35, "RPBE": -0.23}, {"member": "Au (fcc)", "r²SCAN": -0.04, "PBEsol": -0.01, "RPBE": -0.01}]}, {"quantity": "activation energy of that mover's dilute flux in the easiest direction less the perfect crystal's, in eV (with the segregation energy counted)", "methods_and_checks": [{"for": ["Al (fcc)", "Cu (fcc)", "Nb (bcc)", "Mo (bcc)", "Rh (fcc)", "Ag (fcc)", "Ta (bcc)", "W (bcc)", "Ir (fcc)", "Au (fcc)"], "about": "r²SCAN forms and saddles in the DFT code, from a learned potential's search, with the other methods as single points on those structures, scaled to their own lattices. They're at 0 K, with one defect in a small periodic cell. Each activation energy counts from the lowest state in its own cell, so a boundary that binds the mover can have a higher one than the crystal and still carry more. H, B, C, N and O were made to travel only as interstitials. This sort missed its lab check, of activation energies in metals. Differences between guests in one metal were off by 0.41 eV, or 148% of their measured size. Differences between metals' self-diffusion were off by 0.50 eV, or 54% of their measured size. Most guests' measurements are of the triple product, which includes segregation, and were compared with the route's top over the guest in the perfect crystal. The median of three of our higher-energy boundaries stood for a polycrystal. Each was taken in its easiest direction, though a real polycrystal needs the harder ones too."}, {"for": ["Co (fcc)", "Ni (fcc)"], "about": "Each activation energy counts from the lowest state in its own cell, so a boundary that binds the mover can have a higher one than the crystal and still carry more. H, B, C, N and O were made to travel only as interstitials. This sort missed its lab check, of activation energies in metals. Differences between guests in one metal were off by 0.41 eV, or 148% of their measured size. Differences between metals' self-diffusion were off by 0.50 eV, or 54% of their measured size. Most guests' measurements are of the triple product, which includes segregation, and were compared with the route's top over the guest in the perfect crystal. The median of three of our higher-energy boundaries stood for a polycrystal. Each was taken in its easiest direction, though a real polycrystal needs the harder ones too."}], "members": [{"member": "Al (fcc)", "r²SCAN": -0.3, "PBEsol": -0.27, "RPBE": -0.23}, {"member": "Co (fcc)"}, {"member": "Ni (fcc)"}, {"member": "Cu (fcc)", "r²SCAN": -0.4, "PBEsol": -0.41, "RPBE": -0.32}, {"member": "Nb (bcc)", "note": "For H on a site, at the boundary: in its lowest form the two sides have sheared by 0.4 Å, which one defect couldn't do to a wide boundary, so its energy depends on the cell's coverage.", "r²SCAN": 0.04, "PBEsol": 0.01, "RPBE": 0.01}, {"member": "Mo (bcc)", "r²SCAN": -0.53, "PBEsol": -0.55, "RPBE": -0.51}, {"member": "Rh (fcc)", "r²SCAN": -0.64, "PBEsol": -0.73, "RPBE": -0.57}, {"member": "Ag (fcc)", "r²SCAN": -0.3, "PBEsol": -0.33, "RPBE": -0.24}, {"member": "Ta (bcc)", "r²SCAN": -0.06, "PBEsol": -0.11, "RPBE": -0.08}, {"member": "W (bcc)", "r²SCAN": -0.89, "PBEsol": -0.87, "RPBE": -0.85}, {"member": "Ir (fcc)", "r²SCAN": -1.03, "PBEsol": -1.11, "RPBE": -0.95}, {"member": "Au (fcc)", "r²SCAN": -0.42, "PBEsol": -0.39, "RPBE": -0.35}]}]}